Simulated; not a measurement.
{"material": "Fm-3m Li₂O(111) on R-3m GeSb₂Te₄(0001)", "family": "junctions of semiconductors and insulators", "design": {"substrate": "GeSb2Te4", "film": "Li2O", "fit": 1}, "method": "One abrupt interface between two stoichiometric slabs in vacuum, at 0 K, with the film strained to the substrate. Indices are on the axes of each space group's standard setting. Each crystal was relaxed beforehand in r²SCAN+rVV10 in VASP. The learned potential PET-MAD ranked its faces and endings, and with D3 chose the arrangement, and but for magnetic metals and some other magnets set the film's thinning and inner displacements and each slab's far face, which DFT holds as they are. r²SCAN+rVV10 in our DFT code (PAW, 480 eV, dipole correction) relaxed up to 6 Å on each side of the interface, and the same atoms of each slab alone, for up to three pairs of endings. The values are those of the pair with the highest work of separation less the cost of its two cuts, which is the potential's less what the bare slabs gain in DFT. Band edges are those of the unstrained bulk crystals in HSE06, plus any spin–orbit shift, lined up by the atoms' potentials in each slab's middle, and followed to the interface along any field there. The spin–orbit shifts of GeSb₂Te₄ are HSE06's own, on that build. They're how far the whole zone's edges move, against the mean potential, when the coupling is turned on.", "check_against_measurements": {"summary": "The valence offsets were compared with published measurements on 103 pairs, whatever face was measured, and the conduction offsets on 40, many of them derived from measured gaps. They were 0.91 and 0.93 eV off (root mean square). Half of the valence offsets were within 0.38 eV, but 19 missed by over 1 eV, and the worst by 3.9 eV. Sorted afterwards, those with a face that is said to be made neutral by a partly filled plane, or with a warning of a field, did no better than predicting no change, and those with a gap of over 6 eV were about 1.2 eV off. The work and the dipole are unchecked. About a fifth of the library was added after this comparison: most of its magnets, ordered alloys and semimetals, every crystal of over 24 atoms, and those with Pr, Nd or a noble gas.", "properties": {"valence offset": {"bar": "missed, with a mean error in a change of 0.92 eV, against a bar of 0.35 and 1.76 for predicting no change", "least_change_taken_as_resolved": "0.95 eV"}, "conduction offset": {"bar": "missed, with a mean error in a change of 0.70 eV, against a bar of 0.35 and 1.42 for predicting no change", "least_change_taken_as_resolved": "0.95 eV"}}}, "known_limit": "Our DFT code often warns that a k-mesh, which is shifted off Γ, lacks the crystal's symmetry. For 107 bulk crystals with that warning, the HSE06 gaps were within 0.1 eV of VASP's. Its effect on the slabs is untested.", "warnings": ["GeSb₂Te₄ is a small ordered cell, which stands for a crystal whose mixed atoms are usually disordered. Its gap and band edges may differ from a random one's by a few tenths of an eV.", "Nothing tests how far the two crystals would react in time, or whether this interface could be grown. Other faces, endings or oxygen contents can give very different values."], "caution": "Some of these results are doubtful; see the notes after them.", "substrate": {"formula": "GeSb2Te4", "space_group": "R-3m", "lattice_lengths_A": [4.26, 4.26, 41.25], "face": "(0001)", "cells_in_the_ending": 1, "outer_planes_before_relaxing": "Te, Sb at 1.7 Å", "on_the_relaxed_bare_face": "each element's outermost atom lies at a depth of 0.0 Å for Te, 1.7 Å for Sb and 5.4 Å for Ge", "hse06_gap_eV": 0.12, "r2scan_rvv10_gap_without_spin_orbit_coupling_eV": 0.31, "spin_orbit_coupling_included": true, "bare_ionisation_energy_eV": 4.61, "bare_electron_affinity_eV": 4.48}, "film": {"formula": "Li2O", "space_group": "Fm-3m", "lattice_lengths_A": [4.565, 4.565, 4.565], "face": "(111)", "cells_in_the_ending": 1, "outer_planes_before_relaxing": "Li, O at 0.7 Å, Li at 1.3 Å, Li at 2.6 Å", "on_the_relaxed_bare_face": "each element's outermost atom lies at a depth of 0.0 Å for Li and 0.6 Å for O", "note": "The lattice lengths are the unstrained crystal's, and the bare levels the strained film's.", "hse06_gap_eV": 6.67, "r2scan_rvv10_gap_without_spin_orbit_coupling_eV": 5.72, "spin_orbit_coupling_included": false, "bare_ionisation_energy_eV": 4.96, "bare_electron_affinity_eV": -1.7}, "fit": "7 cells of Li₂O(111) on 4 of GeSb₂Te₄(0001), with [12-3] along [1-210], in 62.9 Å² and 203 atoms; the film is strained by −0.2% and −0.2% in the plane and +0.3% along its normal", "values": {"valence_offset_eV": -0.89, "conduction_offset_eV": 5.65, "work_of_separation_J_per_m2": 0.29, "shortest_distance_across_A": 2.87, "interface_dipole_eV": -0.54, "alignment": "straddling (type I), with the lower conduction edge in GeSb₂Te₄ and the higher valence edge in GeSb₂Te₄"}, "standard_errors": {}, "definitions": {"valence_offset_eV": "The film's valence edge less the substrate's.", "conduction_offset_eV": "The film's conduction edge less the substrate's.", "work_of_separation_J_per_m2": "The energy to part the interface into two relaxed slabs, with the film still strained.", "shortest_distance_across_A": "The shortest distance between an atom of the substrate and one of the film.", "interface_dipole_eV": "How far joining raises the film's levels against the substrate's, from where a common vacuum level puts them."}, "search": ["the learned potential PET-MAD, with D3's dispersion, relaxed 32 placings, and has a work of separation of 0.50 J/m² for this one", "GeSb₂Te₄ ends, before relaxing and in one cell of its face, in Te, Sb at 1.7 Å", "Li₂O ends, before relaxing and in one cell of its face, in Li, O at 0.7 Å, Li at 1.3 Å, Li at 2.6 Å"], "other_endings": [], "bonding": "shortest distance across 2.87 Å (Li–Te, the film's atom first); contacts within 1.17 times their covalent radii and 0.7 Å of both atoms' shortest: Li–Te 1.6 per nm² at 2.87 Å", "structure": {"cell_A": [[8.52, 0.0, 0.0], [-4.26, 7.378, 0.0], [0.0, 0.0, 57.6]], "symbols": "Te Sb Te Ge Te Sb Te Te Sb Te Ge Te Sb Te Te Sb Te Ge Te Sb Te Te Sb Te Ge Te Sb Te Te Sb Te Ge Te Sb Te Te Sb Te Ge Te Sb Te Te Sb Te Ge Te Sb Te Te Sb Te Ge Te Sb Te Li O Li Li O Li Li O Li Li O Li Li O Li Li O Li Li O Li Li O Li Li O Li Li O Li Li O Li Li O Li Li O Li Li O Li Li O Li Li O Li Li O Li Li O Li Li O Li Li O Li Li O Li Li O Li Li O Li Li O Li Li O Li Li O Li Li O Li Li O Li Li O Li Li O Li Li O Li Li O Li Li O Li Li O Li Li O Li Li O Li Li O Li Li O Li Li O Li Li O Li Li O Li Li O Li Li O Li Li O Li Li O Li Li O Li Li O Li Li O Li Li O Li", "substrate_atoms": 56, "positions_from_the_learned_potential_A": [[0.0, 2.46, 6.64], [2.14, 1.23, 8.34], [0.0, 0.0, 10.35], [-0.0, 2.46, 12.0], [2.13, 1.23, 13.69], [2.13, 3.69, 15.7], [-0.0, 2.46, 17.4], [2.13, 1.23, 20.36], [0.0, 0.0, 22.06], [0.0, 2.46, 24.06], [2.13, 1.23, 25.75], [2.13, 3.69, 27.39], [-0.0, 2.47, 29.42], [2.12, 1.21, 31.13], [-2.13, 6.15, 6.64], [0.01, 4.92, 8.34], [-2.13, 3.69, 10.35], [-2.13, 6.15, 12.0], [-0.0, 4.92, 13.69], [-0.0, 7.38, 15.7], [-2.13, 6.15, 17.4], [-0.0, 4.92, 20.36], [-2.13, 3.69, 22.06], [-2.13, 6.15, 24.06], [-0.0, 4.92, 25.75], [4.27, 0.01, 27.42], [-2.13, 6.15, 29.41], [-0.02, 4.94, 31.13], [4.26, 2.46, 6.64], [6.4, 1.23, 8.34], [4.26, 0.0, 10.35], [4.26, 2.46, 12.0], [6.39, 1.23, 13.69], [6.39, 3.69, 15.7], [4.26, 2.46, 17.4], [6.39, 1.23, 20.36], [4.26, 0.0, 22.06], [4.26, 2.46, 24.06], [6.39, 1.23, 25.75], [6.39, 3.68, 27.42], [4.24, 2.45, 29.42], [6.39, 1.23, 31.07], [2.13, 6.15, 6.64], [4.27, 4.92, 8.34], [2.13, 3.69, 10.35], [2.13, 6.15, 12.0], [4.26, 4.92, 13.69], [4.26, 7.38, 15.7], [2.13, 6.15, 17.4], [4.26, 4.92, 20.36], [2.13, 3.69, 22.06], [2.13, 6.15, 24.06], [4.26, 4.92, 25.75], [8.51, 0.01, 27.42], [2.14, 6.14, 29.42], [4.28, 4.93, 31.13], [4.58, 1.61, 50.96], [0.93, 7.23, 50.33], [3.97, 3.37, 49.67], [0.93, 7.23, 48.36], [3.98, 3.36, 47.7], [4.58, 1.61, 47.06], [3.97, 3.36, 45.75], [4.58, 1.61, 45.09], [0.93, 7.23, 44.43], [4.58, 1.61, 43.11], [0.93, 7.23, 42.45], [3.97, 3.36, 41.79], [0.93, 7.23, 40.46], [3.97, 3.36, 39.8], [4.58, 1.61, 39.14], [3.97, 3.36, 37.83], [4.58, 1.61, 37.2], [0.93, 7.22, 36.52], [4.57, 1.61, 35.21], [5.79, 3.01, 34.58], [3.97, 3.35, 33.9], [2.14, 3.71, 50.96], [2.76, 1.96, 50.33], [1.54, 5.47, 49.67], [2.75, 1.96, 48.36], [1.54, 5.47, 47.7], [2.15, 3.72, 47.06], [1.54, 5.47, 45.75], [2.14, 3.72, 45.09], [2.75, 1.96, 44.43], [2.14, 3.72, 43.11], [2.75, 1.96, 42.45], [1.54, 5.47, 41.79], [2.75, 1.96, 40.46], [1.54, 5.47, 39.8], [2.14, 3.72, 39.14], [1.54, 5.47, 37.83], [2.15, 3.71, 37.2], [2.75, 1.96, 36.53], [2.15, 3.71, 35.21], [3.36, 5.12, 34.58], [1.54, 5.47, 33.9], [1.54, 0.55, 50.96], [-2.11, 6.17, 50.33], [0.93, 2.31, 49.67], [-2.12, 6.17, 48.36], [0.93, 2.31, 47.7], [1.54, 0.55, 47.06], [0.93, 2.31, 45.75], [1.54, 0.55, 45.09], [-2.12, 6.18, 44.43], [1.54, 0.55, 43.11], [-2.12, 6.18, 42.45], [0.93, 2.31, 41.79], [-2.12, 6.18, 40.46], [0.93, 2.31, 39.8], [1.54, 0.55, 39.14], [0.93, 2.31, 37.83], [1.54, 0.55, 37.2], [-2.11, 6.17, 36.52], [1.54, 0.55, 35.19], [2.76, 1.96, 34.58], [0.92, 2.31, 33.9], [-0.29, 5.82, 50.96], [0.32, 4.07, 50.33], [3.37, 0.2, 49.67], [0.32, 4.07, 48.36], [3.37, 0.2, 47.7], [-0.29, 5.82, 47.06], [3.36, 0.2, 45.75], [-0.29, 5.82, 45.09], [0.32, 4.07, 44.43], [-0.29, 5.82, 43.11], [0.32, 4.07, 42.45], [3.36, 0.2, 41.79], [0.32, 4.07, 40.46], [3.36, 0.2, 39.8], [-0.29, 5.82, 39.14], [3.36, 0.2, 37.83], [-0.29, 5.82, 37.2], [0.32, 4.07, 36.53], [-0.29, 5.82, 35.19], [0.93, 7.22, 34.58], [3.37, 0.19, 33.89], [-0.9, 2.66, 50.96], [-0.29, 0.9, 50.33], [-1.5, 4.42, 49.67], [-0.29, 0.9, 48.36], [-1.5, 4.42, 47.7], [-0.9, 2.66, 47.06], [-1.51, 4.42, 45.75], [-0.9, 2.66, 45.09], [-0.29, 0.91, 44.43], [-0.9, 2.66, 43.11], [-0.29, 0.91, 42.45], [-1.51, 4.42, 41.79], [-0.29, 0.91, 40.46], [-1.51, 4.42, 39.8], [-0.9, 2.66, 39.14], [-1.51, 4.42, 37.83], [-0.9, 2.66, 37.2], [-0.29, 0.9, 36.52], [-0.9, 2.67, 35.21], [0.32, 4.06, 34.58], [-1.52, 4.41, 33.89], [2.75, 6.88, 50.96], [3.36, 5.12, 50.33], [6.41, 1.26, 49.67], [3.36, 5.12, 48.36], [6.41, 1.26, 47.7], [2.75, 6.88, 47.06], [6.4, 1.26, 45.75], [2.75, 6.88, 45.09], [3.36, 5.12, 44.43], [2.75, 6.88, 43.11], [3.36, 5.12, 42.45], [6.4, 1.26, 41.79], [3.36, 5.12, 40.46], [6.4, 1.26, 39.8], [2.75, 6.88, 39.14], [6.4, 1.26, 37.83], [2.76, 6.88, 37.2], [3.36, 5.12, 36.53], [2.76, 6.87, 35.21], [-0.29, 0.9, 34.58], [6.4, 1.25, 33.94], [5.19, 4.77, 50.96], [5.8, 3.01, 50.33], [4.58, 6.53, 49.67], [5.8, 3.01, 48.36], [4.58, 6.53, 47.7], [5.19, 4.77, 47.06], [4.58, 6.53, 45.75], [5.19, 4.77, 45.09], [5.8, 3.01, 44.43], [5.19, 4.77, 43.11], [5.8, 3.01, 42.45], [4.58, 6.53, 41.79], [5.8, 3.01, 40.46], [4.58, 6.53, 39.8], [5.19, 4.77, 39.14], [4.58, 6.53, 37.83], [5.19, 4.77, 37.2], [5.8, 3.01, 36.52], [5.18, 4.77, 35.19], [-2.12, 6.17, 34.56], [4.58, 6.54, 33.88]], "relaxed_positions_A": [[0.0, 2.46, 6.64], [2.14, 1.23, 8.34], [0.0, 0.0, 10.35], [0.0, 2.46, 12.0], [2.13, 1.23, 13.69], [2.13, 3.69, 15.7], [0.0, 2.46, 17.4], [2.13, 1.23, 20.36], [0.0, 0.0, 22.06], [0.0, 2.46, 24.06], [2.13, 1.23, 25.75], [2.15, 3.68, 27.42], [-0.01, 2.47, 29.42], [2.15, 1.21, 31.15], [-2.13, 6.15, 6.64], [0.01, 4.92, 8.34], [-2.13, 3.69, 10.35], [-2.13, 6.15, 12.0], [0.0, 4.92, 13.69], [0.0, 7.38, 15.7], [-2.13, 6.15, 17.4], [0.0, 4.92, 20.36], [-2.13, 3.69, 22.06], [-2.13, 6.15, 24.06], [0.0, 4.92, 25.75], [4.28, -0.01, 27.43], [-2.14, 6.16, 29.43], [0.01, 4.91, 31.14], [4.26, 2.46, 6.64], [6.4, 1.23, 8.34], [4.26, 0.0, 10.35], [4.26, 2.46, 12.0], [6.39, 1.23, 13.69], [6.39, 3.69, 15.7], [4.26, 2.46, 17.4], [6.39, 1.23, 20.36], [4.26, 0.0, 22.06], [4.26, 2.46, 24.06], [6.39, 1.23, 25.75], [6.41, 3.67, 27.43], [4.24, 2.47, 29.42], [6.41, 1.22, 31.09], [2.13, 6.15, 6.64], [4.27, 4.92, 8.34], [2.13, 3.69, 10.35], [2.13, 6.15, 12.0], [4.26, 4.92, 13.69], [4.26, 7.38, 15.7], [2.13, 6.15, 17.4], [4.26, 4.92, 20.36], [2.13, 3.69, 22.06], [2.13, 6.15, 24.06], [4.26, 4.92, 25.75], [8.53, -0.01, 27.43], [2.11, 6.15, 29.41], [4.29, 4.92, 31.14], [4.58, 1.6, 51.0], [0.93, 7.23, 50.37], [3.97, 3.36, 49.71], [0.93, 7.22, 48.4], [3.98, 3.36, 47.74], [4.58, 1.6, 47.09], [3.97, 3.36, 45.79], [4.58, 1.61, 45.13], [0.93, 7.23, 44.47], [4.58, 1.61, 43.14], [0.93, 7.23, 42.48], [3.97, 3.36, 41.82], [0.93, 7.23, 40.5], [3.97, 3.36, 39.84], [4.58, 1.61, 39.18], [3.97, 3.36, 37.86], [4.58, 1.6, 37.21], [0.93, 7.22, 36.55], [4.57, 1.6, 35.23], [5.79, 3.01, 34.57], [3.98, 3.36, 33.92], [2.14, 3.71, 51.0], [2.76, 1.96, 50.37], [1.54, 5.47, 49.71], [2.75, 1.95, 48.4], [1.54, 5.47, 47.74], [2.15, 3.71, 47.09], [1.54, 5.47, 45.79], [2.14, 3.71, 45.13], [2.75, 1.96, 44.47], [2.14, 3.71, 43.14], [2.75, 1.96, 42.48], [1.54, 5.47, 41.82], [2.75, 1.96, 40.5], [1.54, 5.47, 39.84], [2.14, 3.71, 39.18], [1.54, 5.47, 37.87], [2.14, 3.71, 37.21], [2.75, 1.96, 36.55], [2.14, 3.71, 35.22], [3.36, 5.12, 34.57], [1.54, 5.48, 33.91], [1.54, 0.55, 51.0], [-2.11, 6.17, 50.37], [0.93, 2.31, 49.71], [-2.12, 6.17, 48.4], [0.93, 2.31, 47.74], [1.54, 0.55, 47.09], [0.93, 2.31, 45.79], [1.54, 0.55, 45.13], [-2.12, 6.17, 44.47], [1.54, 0.55, 43.14], [-2.12, 6.17, 42.48], [0.93, 2.31, 41.82], [-2.12, 6.17, 40.5], [0.93, 2.31, 39.84], [1.54, 0.55, 39.18], [0.93, 2.31, 37.86], [1.54, 0.55, 37.21], [-2.12, 6.17, 36.54], [1.54, 0.55, 35.22], [2.76, 1.96, 34.57], [0.92, 2.31, 33.91], [-0.29, 5.82, 51.0], [0.32, 4.06, 50.37], [3.37, 0.2, 49.71], [0.32, 4.06, 48.4], [3.37, 0.2, 47.74], [-0.29, 5.82, 47.09], [3.36, 0.2, 45.79], [-0.29, 5.82, 45.13], [0.32, 4.06, 44.47], [-0.29, 5.82, 43.14], [0.32, 4.06, 42.48], [3.36, 0.2, 41.82], [0.32, 4.06, 40.5], [3.36, 0.2, 39.84], [-0.29, 5.82, 39.18], [3.36, 0.2, 37.86], [-0.29, 5.82, 37.21], [0.32, 4.07, 36.55], [-0.29, 5.82, 35.22], [0.93, 7.22, 34.57], [3.37, 0.19, 33.91], [-0.9, 2.66, 51.0], [-0.29, 0.9, 50.37], [-1.5, 4.42, 49.71], [-0.29, 0.9, 48.4], [-1.5, 4.42, 47.74], [-0.9, 2.66, 47.09], [-1.51, 4.42, 45.79], [-0.9, 2.66, 45.13], [-0.29, 0.9, 44.47], [-0.9, 2.66, 43.14], [-0.29, 0.9, 42.48], [-1.51, 4.42, 41.82], [-0.29, 0.9, 40.5], [-1.51, 4.42, 39.84], [-0.9, 2.66, 39.18], [-1.51, 4.42, 37.86], [-0.9, 2.66, 37.21], [-0.29, 0.9, 36.55], [-0.9, 2.67, 35.23], [0.32, 4.06, 34.57], [-1.52, 4.41, 33.91], [2.75, 6.87, 51.0], [3.36, 5.12, 50.37], [6.41, 1.26, 49.71], [3.36, 5.12, 48.4], [6.41, 1.25, 47.74], [2.75, 6.87, 47.09], [6.4, 1.25, 45.79], [2.75, 6.88, 45.13], [3.36, 5.12, 44.47], [2.75, 6.88, 43.14], [3.36, 5.12, 42.48], [6.4, 1.25, 41.82], [3.36, 5.12, 40.5], [6.4, 1.25, 39.84], [2.75, 6.88, 39.18], [6.4, 1.25, 37.86], [2.75, 6.88, 37.21], [3.36, 5.12, 36.55], [2.76, 6.87, 35.23], [-0.29, 0.9, 34.57], [6.4, 1.25, 33.96], [5.19, 4.77, 51.0], [5.8, 3.01, 50.37], [4.58, 6.53, 49.71], [5.8, 3.01, 48.4], [4.58, 6.52, 47.74], [5.19, 4.77, 47.09], [4.58, 6.52, 45.79], [5.19, 4.77, 45.13], [5.8, 3.01, 44.47], [5.19, 4.77, 43.14], [5.8, 3.01, 42.48], [4.58, 6.52, 41.82], [5.8, 3.01, 40.5], [4.58, 6.52, 39.84], [5.19, 4.77, 39.18], [4.58, 6.52, 37.86], [5.19, 4.77, 37.21], [5.79, 3.01, 36.55], [5.18, 4.77, 35.22], [-2.12, 6.17, 34.56], [4.58, 6.54, 33.91]], "largest_force_eV_per_A": 0.025}, "notes_on_the_results": {"warnings": ["Spin–orbit coupling may close or invert GeSb₂Te₄'s gap, so its edges may be out by a few tenths of an eV.", "The comparison with measurements had no search of the whole zone, and took every spin–orbit shift from r²SCAN, so it doesn't test how the edges of GeSb₂Te₄ are found here."]}, "run_times": ["structure search with the learned potential PET-MAD and D3 (203 atoms): 354 s on 16 vCPUs (AMD EPYC).", "r²SCAN+rVV10 potentials and edges of a bulk crystal in our DFT code, 2 runs (3 to 7 atoms): 4 to 18 s each on 16 vCPUs (AMD EPYC, Intel Xeon).", "HSE06 band edges of a bulk crystal in our DFT code, 2 runs (3 to 7 atoms): 4 to 31 s each on 16 vCPUs (AMD EPYC).", "r²SCAN+rVV10 relaxation of a slab in our DFT code, 3 runs (56 to 203 atoms): 43 to 381 s each on 16 vCPUs (AMD EPYC).", "r²SCAN+rVV10 single point of a slab in our DFT code, 3 runs (56 to 203 atoms): 50 to 443 s each on 16 vCPUs (AMD EPYC).", "HSE06 band edges of GeSb₂Te₄, at listed points and over the zone, in our DFT code (7 atoms): 35 s on 16 vCPUs (Intel Xeon).", "HSE06 band edges of GeSb₂Te₄ over the zone, without and with spin–orbit coupling, each started from r²SCAN, in our DFT code (7 atoms): 131 s on 16 vCPUs (Intel Xeon).", "HSE06 band edges of Li₂O, at listed points and over the zone, in our DFT code (3 atoms): 7 s on 16 vCPUs (AMD EPYC)."]}